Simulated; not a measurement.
{"formula": "Sr5Sn2Bi6", "space_group": "Pbam", "property": "orbital make-up of the electronic states", "method": {"name": "r²SCAN+rVV10, with Löwdin's projections of the states", "program": "our DFT code", "known_error": "In our tests on 61 crystals, our DFT code and VASP agreed within 0.05 eV on a centre and 1 point on a share nine times in ten, but another choice of orbitals often changes a share by 10 to 60% of itself, and typically moves a centre by 0.1 eV, or by 0.3 for an early metal's d and 0.7 for a metal's p."}, "notes": ["Our DFT code projects the states on free atoms' orbitals, made orthogonal by Löwdin's method, and our own script averages over energy, so counts and shares are approximate.", "A shell's centre is the mean energy of the middle 80% of its filled states, over all its element's atoms, and its marks are the means around their 10% and 90% points. Its count includes its share of the bonds, so a formally empty shell has one too.", "Energies are from the Fermi level, and states are counted down to −17 eV. A shell may have gaps between its marks, so its centre is a mean and needn't be a level. Weight in a distant band can pull a mark far out, and the centre too.", "Densities of states are of both spins, and are converged to about 5%, except beside narrow peaks and in dips. Those at the Fermi level are averaged over about 0.1 eV, so beside a steep edge they take in its tail.", "The rest of the states lies in shells that aren't named, such as most elements' outer s, or in no orbital, as between the atoms. Most metals' empty p shells aren't projected on, so their neighbours' counts and shares take in part of that weight.", "The empty d shell of Sr is projected on for the shares, and not for the counts.", "The d shell of Sr is wide enough to take in part of the neighbours' states, so its weight at the Fermi level can be too high.", "These states are calculated without spin–orbit coupling, which would split Bi 6p and Sn 5p."], "caution": "The crystal's structure or ground state is in some doubt; see the notes after the results.", "structure": {"cell": {"a": 13.485, "b": 14.906, "c": 4.666}, "sites": [["Sr", "2a", 0, 0, 0], ["Sr", "4g", 0.1303, 0.2476, 0], ["Sr", "4g", 0.1413, 0.5622, 0], ["Sn", "4h", 0.2112, 0.89, 0.5], ["Bi", "4g", 0.1204, 0.7955, 0], ["Bi", "4h", 0.068, 0.4026, 0.5], ["Bi", "4h", 0.1664, 0.0828, 0.5]], "relaxed_in": "r²SCAN+rVV10", "starting_structure": "a guess, made by putting other elements into another crystal's structure, and relaxing or resizing it with learned potentials"}, "values": {"filled_shells": {"Sn 5s": {"electrons_per_atom": 1.5, "centre_eV": -7.63, "lower_mark_eV": -11.4, "upper_mark_eV": -5.7}, "Sn 5p": {"electrons_per_atom": 2.6, "centre_eV": null, "lower_mark_eV": null, "upper_mark_eV": -1.6}, "Bi 6s": {"electrons_per_atom": 1.8, "centre_eV": -10.72, "lower_mark_eV": -11.5, "upper_mark_eV": -7.8}, "Bi 6p": {"electrons_per_atom": 4.2, "centre_eV": -1.96, "lower_mark_eV": -4.0, "upper_mark_eV": -0.7}}, "states_at_the_fermi_level_per_eV_per_atom": 0.037, "mean_states_per_eV_per_atom_in_ranges_from_the_fermi_level": {"−1.5 to 0 eV": 0.58, "−0.3 to 0 eV": 0.12, "0 to 0.3 eV": 0.068, "0 to 1.5 eV": 0.34}, "shares_at_the_fermi_level_percent": {"Bi 6p": 77, "Sr 4d": 13, "Sn 5s": 3, "Sn 5p": 3, "Bi 6s": 1, "the rest": 3}, "states_at_the_fermi_level_per_eV_per_atom_of_its_element": {"Sr 4d": 0.013, "Sn 5s": 0.008, "Sn 5p": 0.007, "Bi 6s": 0.001, "Bi 6p": 0.062}}, "ground_state": {"method": "r²SCAN+rVV10", "program": "our DFT code", "energy_above_hull_meV_per_atom": 0, "magnetic_order": "none"}, "notes_on_the_results": {"notes": ["Part of Sn 5p lies far down, among the s bands, which pull its lower mark down to −9.2 eV, and can pull its centre too, which comes out at −3.31 eV, so neither is given as a value.", "Within 1.5 eV of the Fermi level the density of states, per eV and atom and averaged over about 0.1 eV, is highest (0.93) at −1.40 eV. Within 1.5 eV of the Fermi level it is lowest (0.024) at +0.05 eV.", "The remaining notes are on the crystal's structure and ground state.", "The ground state's bands, in r²SCAN+rVV10, touch or overlap only slightly, and that functional can close a real gap.", "Spin–orbit coupling takes the ground state's density of states at the Fermi level from 0.04 to 0.11 per eV per atom."]}, "run_times": {"this_property": ["Our DFT code, r²SCAN+rVV10 single point with density of states, 2 runs (26 atoms, 72 k-points, 350-point k-mesh for the density of states): 4.0 to 5.5 min each on 16 vCPUs (Intel Xeon).", "Of these, the runs added for the analysis of the shells (methods run: r²SCAN+rVV10) used 89 vCPU-minutes.", "Of these, the runs added for the analysis of the Fermi level (methods run: r²SCAN+rVV10) used 65 vCPU-minutes.", "A calculation may also rest on runs that weren't added for it."]}}